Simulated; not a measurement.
{"what": "One Ar atom of 15 eV hits GaN(0001), with three Cl for every four top Ga atoms, along the normal, as an ion from a plasma would", "aimed_at": "a point 0.1 Å from the middle of the widest gap between the top atoms", "series": "Other records change one of the energy, the projectile, the angle, the aim and the surface.", "method": "Born–Oppenheimer dynamics on r²SCAN forces from plane-wave PAW DFT in VASP, at a cutoff of 400 eV, with the PAW files N_GW_new, Ga_d_GW, H_GW, Cl_h and Ar_GW, the Γ point, Gaussian smearing of 0.08 eV and no dipole correction. Our script moved the atoms by velocity Verlet, with a varying time step. The slab was relaxed in r²SCAN, to forces of 0.03 eV/Å, and starts at rest, with no thermal or zero-point motion. The Ar arrives as a neutral atom with 15 eV far from the surface, and stands for an ion that has been neutralised on its way in. The atoms at the slab's back are on weak springs, with friction and a mass of at least 16 daltons, so that they take up the shock as a deep solid would. Atoms over 4.1 Å to the side of the first contact have a weaker friction, which takes up what would have spread sideways, unless the projectile has touched them or they're off their sites. Spin-polarised states are tried as atoms come loose. They're also tried every 70 steps while a bond is broken. If a trial's state is lower, and the atom or group that gains the moment is loose, that gets the difference back as motion, having been pulled back by too high a state. Otherwise the difference is lost. Whatever comes clear of the slab is taken out of the cell, and its energy is corrected for the rest of its way by calculating it and the slab apart. The run ends 60 fs after the last atom had 1 eV or was on its way out, or at a limit of time or steps. It goes on for up to 510 fs after the hardest collision while a halogen, or a projectile heavier than He, is driven in and most of the energy is potential, since it may then rebound. If a bond has changed, an atom other than H is over 2 Å from its place, or the slab has gained or lost an atom, it's then relaxed with its back held, which is a sudden quench.", "surface": "The slab was cut from the bulk crystal, with 4 bilayers, and H on three in four of the back's N atoms, which fills its bands. The lowest 2 bilayers and those H are held. The best arrangements from annealing with the learned potential PET-MAD-S were at most 0.01 eV lower in DFT. The slab is undoped, so the field of the crystal's spontaneous polarisation isn't screened by carriers. In the pattern that was calculated for this cell, two Cl in three lean into uneven bridges. For this impact it was thickened by 5.1 Å of its crystal. The cell is Ga₇₂Cl₉N₇₂H₉, over 105 Å², and 16.7 Å thick. Here only 33 atoms count as its back, and the rest are free.", "known_errors": "This is one trajectory, and no yield or mean. The first collision changes smoothly with the aim and the energy, but what leaves and what damage stays can change wholly with a shift of a few tenths of an Å, as a real surface's vibrations would bring. The surface is undamaged, where one under a plasma is soon disordered. The electrons stay in their ground state, so an ion's neutralisation energy and any heating of the electrons are left out. Along the part of its path that lies no more than 1 Å outside the slab, Lindhard and Scharff's formula puts the projectile's loss to them at 1.4 eV (9% of its energy), which is only a rough guide for so slow an atom, and ignores the slab's gap, which should lessen it. The usual cells' sizes and frictions were tested with the learned potential NEP89 and a ZBL repulsion, on 780 impacts of Ar at 25 to 75 eV on 13 surfaces, against cells of about 800 to 1,500 atoms, which for the amorphous ones were wider but no deeper. The projectile's fate was the same in 97%, and the energy that it kept differed by a mean 0.4% of the impact's. Where either cell lost an atom off its top, both lost as many in about 70%. The counts of broken bonds differed by 28% of their mean. This sort of impact hasn't been checked against measurements.", "depths": "Depths count down from the host's top, which is the highest atom of its own elements in the slab at rest, outside any loose molecule, and are negative above that. Bonds are judged by distance.", "first_atoms_near_the_line_of_flight_in_r²SCAN": [{"atom": "Ga", "depth_Å": 0.12, "off_the_line_by_Å": 0.89, "bonded_to": "1 Cl and 3 N", "its_shortest_bond_Å": 1.93, "Bader_charge_e": 1.62}, {"atom": "N", "depth_Å": 0.74, "off_the_line_by_Å": 0.96, "bonded_to": "4 Ga", "its_shortest_bond_Å": 1.94, "Bader_charge_e": -1.57}, {"atom": "Ga", "depth_Å": 2.69, "off_the_line_by_Å": 1.03, "bonded_to": "4 N", "its_shortest_bond_Å": 1.94, "Bader_charge_e": 1.6}, {"atom": "N", "depth_Å": 3.35, "off_the_line_by_Å": 0.81, "bonded_to": "4 Ga", "its_shortest_bond_Å": 1.94, "Bader_charge_e": -1.61}], "outcome_in_r²SCAN": "The Ar is reflected, and keeps 2.46 eV (16.4% of its energy). Nothing else leaves within 267 fs. No bond is left broken or new.", "the_trajectory_in_r²SCAN": {"fs": 267, "steps": 106, "the_projectile's_greatest_depth_Å": -1.0, "its_closest_approaches_Å": {"Cl": 2.34, "Ga": 1.81, "N": 2.19}, "what_came_clear": [{"what": "Ar", "through": "the top", "clear_after_fs": 208, "kinetic_energy_far_away_eV": 2.46, "degrees_from_the_normal": 6, "turned_by_degrees": 174, "cost_of_the_rest_of_its_way_when_taken_out_eV": 0.02}], "greatest_kinetic_energy_of_one_of_the_slab's_atoms_eV": {"N": {"in_the_trajectory": 0.4, "from_a_head-on_collision_of_two_free_atoms": 11.53}, "Ga": {"in_the_trajectory": 2.48, "from_a_head-on_collision_of_two_free_atoms": 13.89}, "Cl": {"in_the_trajectory": 1.35, "from_a_head-on_collision_of_two_free_atoms": 14.95}}, "where_the_energy_is_at_the_end_eV": {"the_motion_of_all_that_left": 2.46, "the_motion_of_all_that_stayed": 5.01, "potential_energy": 5.48, "taken_up_by_friction": 2.23, "lost_by_the_total's_error": -0.19}, "some_steps": {"columns": ["fs", "the projectile's depth, Å", "its kinetic energy, eV", "its nearest atom, Å", "the slab's kinetic energy, eV", "the potential energy, eV"], "rows": [[1.3, -4.79, 15.03, "Cl 3.69", 0.0, -0.03], [8.9, -4.14, 14.92, "Cl 3.19", 0.0, 0.09], [16.6, -3.49, 14.24, "Cl 2.75", 0.01, 0.78], [24.7, -2.85, 12.26, "Cl 2.44", 0.14, 2.65], [33.5, -2.21, 9.61, "Cl 2.35", 0.99, 4.45], [43.6, -1.58, 7.26, "Ga 2.00", 2.6, 5.18], [53.5, -1.13, 2.87, "Ga 1.81", 4.09, 8.12], [59.1, -1.02, 1.88, "Ga 1.93", 4.87, 8.3], [101.2, -1.75, 1.86, "Cl 2.54", 5.02, 8.06], [143.3, -3.03, 2.21, "Cl 3.17", 4.59, 7.87], [162.9, -3.68, 2.36, "Cl 3.25", 5.29, 6.81], [202.2, -5.02, 2.48, "Cl 3.94", 6.31, 5.1], [244.3, null, null, null, 5.16, 5.7]]}}, "the_hardest_collision": {"about": "The step with the greatest force on the projectile, before anything had left. Its potential energy counts from the slab at rest and the projectile far away, and is a single point in each method on r²SCAN's structures.", "fs": 53.5, "depth_Å": -1.13, "nearest_atom": "Ga", "distance_Å": 1.81, "r²SCAN_force_eV_per_Å": 16.0, "the_projectile's_kinetic_energy_eV": 2.87, "potential_energy_eV": {"r²SCAN": 8.12, "r²SCAN+rVV10": 7.85, "PBEsol": 7.42, "RPBE": 9.15}, "the_methods'_spread": "1.73 eV, which is 12% of the impact's energy"}, "starting_structure": {"about": "36 atoms at and beneath the first contact, relaxed in r²SCAN. All places are in Cartesian Å, with x and y from the aim, and z from the host's top. The line of flight crosses x = y = 0 at z = 0.00.", "cell": [[-5.503, 9.531, 0.0], [-11.006, 0.0, 0.0], [0.0, 0.0, 30.7]], "r²SCAN_gap_on_these_k-points_eV": 2.55, "atoms": ["Cl 2.81 -1.25 2.10", "Cl -1.01 -2.13 1.84", "Cl 1.25 1.77 1.80", "Cl -2.06 0.97 1.80", "Cl -1.10 4.23 1.80", "Ga -2.39 -0.83 0.00", "Ga 2.96 2.38 0.00", "Ga 3.00 -4.12 -0.01", "Ga 3.02 -0.90 -0.04", "Ga 0.21 -2.44 -0.09", "Ga -2.46 -4.08 -0.09", "Ga 0.35 0.82 -0.12", "Ga 0.17 3.94 -0.12", "Ga -2.45 2.21 -0.13", "N 2.07 -2.51 -0.66", "N -3.32 -2.44 -0.66", "N 4.86 -0.85 -0.68", "N 2.00 3.92 -0.73", "N -0.58 -0.77 -0.74", "N 2.19 0.72 -0.75", "N -3.45 0.67 -0.75", "N -0.64 -4.03 -0.77", "N -0.65 2.32 -0.79", "Ga 2.10 -2.45 -2.64", "Ga -3.37 -2.43 -2.64", "Ga 2.14 0.73 -2.68", "Ga -0.63 -0.82 -2.69", "Ga -3.41 0.72 -2.69", "Ga -0.64 -4.03 -2.71", "Ga -0.64 2.33 -2.74", "N 3.03 -0.87 -3.31", "N 0.28 -2.43 -3.33", "N -2.47 -0.86 -3.33", "N 3.03 2.34 -3.32", "N 0.30 0.75 -3.35", "N -2.48 2.30 -3.35"]}, "run_times": ["r²SCAN relaxation in VASP (162 atoms): 3,050 s on 32 vCPUs (AMD EPYC).", "single points of a free atom or molecule in VASP, in several spin states (r²SCAN) (1 atoms): 32 s on 16 vCPUs (AMD EPYC).", "a leg of a r²SCAN trajectory in VASP, 2 runs (163 atoms): 6,198 to 7,336 s each on 32 vCPUs (AMD EPYC).", "single points in VASP (r²SCAN, r²SCAN+rVV10, PBEsol, RPBE), 2 runs (162 to 163 atoms): 408 to 694 s each on 32 vCPUs (AMD EPYC).", "single points of a free atom or molecule in VASP, in several spin states (r²SCAN, r²SCAN+rVV10, PBEsol, RPBE) (1 atoms): 54 s on 16 vCPUs (AMD EPYC).", "r²SCAN relaxation in VASP, after an impact (162 atoms): 2,047 s on 32 vCPUs (AMD EPYC).", "r²SCAN single point in VASP, with Bader's charges by critic2 (162 atoms): 350 s on 32 vCPUs (AMD EPYC)."]}